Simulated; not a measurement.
{"what": "One Ar atom of 50 eV hits Si(100)-(2×1), with one F on each dimer atom, along the normal, as an ion from a plasma would", "aimed_at": "a point 0.1 Å from the highest atom, which is F", "series": "Other records change one of the energy, the projectile, the angle, the aim and the surface.", "method": "Born–Oppenheimer dynamics on r²SCAN forces from plane-wave PAW DFT in VASP, at a cutoff of 400 eV, with the PAW files Si_GW, H_GW, F_GW_new and Ar_GW, the Γ point, Gaussian smearing of 0.08 eV and no dipole correction. Our script moved the atoms by velocity Verlet, with a varying time step. The slab was relaxed in r²SCAN, to forces of 0.02 eV/Å, and starts at rest, with no thermal or zero-point motion. The Ar arrives as a neutral atom with 50 eV far from the surface, and stands for an ion that has been neutralised on its way in. The atoms at the slab's back are on weak springs, with friction and a mass of at least 16 daltons, so that they take up the shock as a deep solid would. Atoms over 6.1 Å to the side of the first contact have a weaker friction, which takes up what would have spread sideways, unless the projectile has touched them or they're off their sites. Spin-polarised states are tried as atoms come loose. They're also tried every 70 steps while a bond is broken. If a trial's state is lower, and the atom or group that gains the moment is loose, that gets the difference back as motion, having been pulled back by too high a state. Otherwise the difference is lost. Whatever comes clear of the slab is taken out of the cell, and its energy is corrected for the rest of its way by calculating it and the slab apart. The run ends 60 fs after the last atom had 1 eV or was on its way out, or at a limit of time or steps. It goes on for up to 510 fs after the hardest collision while a halogen, or a projectile heavier than He, is driven in and most of the energy is potential, since it may then rebound. If a bond has changed, an atom other than H is over 2 Å from its place, or the slab has gained or lost an atom, it's then relaxed with its back held, which is a sudden quench.", "surface": "The slab was cut from the bulk crystal, with 7 atomic layers and an H-capped back. The lowest 2 layers and their H are held. For this impact it was repeated sideways, to 2 times the area and thickened by 2.7 Å of its crystal. The cell is Si₁₄₄F₁₆H₃₂, over 236 Å², and 13.2 Å thick. Here only 64 atoms count as its back, and the rest are free.", "known_errors": "This is one trajectory, and no yield or mean. The first collision changes smoothly with the aim and the energy, but what leaves and what damage stays can change wholly with a shift of a few tenths of an Å, as a real surface's vibrations would bring. The surface is undamaged, where one under a plasma is soon disordered. The electrons stay in their ground state, so an ion's neutralisation energy and any heating of the electrons are left out. Along the part of its path that lies no more than 1 Å outside the slab, Lindhard and Scharff's formula puts the projectile's loss to them at 0.4 eV (under 1% of its energy), which is only a rough guide for so slow an atom. The usual cells' sizes and frictions were tested with the learned potential NEP89 and a ZBL repulsion, on 780 impacts of Ar at 25 to 75 eV on 13 surfaces, against cells of about 800 to 1,500 atoms, which for the amorphous ones were wider but no deeper. The projectile's fate was the same in 97%, and the energy that it kept differed by a mean 0.4% of the impact's. Where either cell lost an atom off its top, both lost as many in about 70%. The counts of broken bonds differed by 28% of their mean. This sort of impact hasn't been checked against measurements.", "depths": "Depths count down from the host's top, which is the highest atom of its own elements in the slab at rest, outside any loose molecule, and are negative above that. Bonds are judged by distance.", "first_atoms_near_the_line_of_flight_in_r²SCAN": [{"atom": "F", "depth_Å": -1.52, "off_the_line_by_Å": 0.11, "bonded_to": "1 Si", "its_shortest_bond_Å": 1.61, "Bader_charge_e": -0.84}, {"atom": "Si", "depth_Å": 0.0, "off_the_line_by_Å": 0.6, "bonded_to": "3 Si and 1 F", "its_shortest_bond_Å": 1.61, "Bader_charge_e": 0.89}, {"atom": "Si", "depth_Å": 1.19, "off_the_line_by_Å": 1.83, "bonded_to": "4 Si", "its_shortest_bond_Å": 2.35}, {"atom": "Si", "depth_Å": 4.0, "off_the_line_by_Å": 1.8, "bonded_to": "4 Si", "its_shortest_bond_Å": 2.34}], "outcome_in_r²SCAN": "The Ar is reflected, and keeps 0.54 eV (1.1% of its energy). Nothing else leaves within 580 fs. Once relaxed, atoms of the slab that have moved by over 1 Å: 2 Si and 2 F (the deepest began 3.8 Å beneath the host's top). The furthest move is 14.61 Å. Bonds between its remaining atoms that are broken: 7 Si–Si and 1 Si–F. New ones: 12 Si–Si and 2 Si–F (1.65 to 2.65 Å).", "the_trajectory_in_r²SCAN": {"fs": 580, "steps": 260, "the_projectile's_greatest_depth_Å": -0.82, "its_closest_approaches_Å": {"F": 1.28, "Si": 2.48}, "falls_to_a_lower_electronic_state": ["0.18 eV at 72 fs", "0.09 eV at 226 fs", "0.01 eV at 439 fs"], "what_came_clear": [{"what": "Ar", "through": "the top", "clear_after_fs": 520, "kinetic_energy_far_away_eV": 0.54, "degrees_from_the_normal": 49, "turned_by_degrees": 131, "cost_of_the_rest_of_its_way_when_taken_out_eV": 0.02}], "greatest_kinetic_energy_of_one_of_the_slab's_atoms_eV": {"Si": {"in_the_trajectory": 18.56, "from_a_head-on_collision_of_two_free_atoms": 48.48}, "F": {"in_the_trajectory": 25.75, "from_a_head-on_collision_of_two_free_atoms": 43.68}}, "where_the_energy_is_at_the_end_eV": {"the_motion_of_all_that_left": 0.53, "the_motion_of_all_that_stayed": 6.96, "potential_energy": 21.46, "taken_up_by_friction": 20.87, "lost_in_changes_of_electronic_state": 0.28, "lost_by_the_total's_error": -0.11}, "some_steps": {"columns": ["fs", "the projectile's depth, Å", "its kinetic energy, eV", "its nearest atom, Å", "the slab's kinetic energy, eV", "the potential energy, eV"], "rows": [[0.8, -4.74, 50.01, "F 3.22", 0.0, -0.01], [5.0, -4.09, 49.86, "F 2.57", 0.0, 0.14], [9.2, -3.44, 47.8, "F 1.93", 0.04, 2.13], [13.7, -2.8, 33.82, "F 1.39", 2.3, 13.9], [17.1, -2.43, 17.11, "F 1.28", 10.8, 22.13], [21.6, -2.13, 4.08, "F 1.52", 28.52, 17.45], [44.0, -1.66, 1.26, "Si 3.32", 26.28, 22.57], [70.4, -1.23, 0.9, "F 2.92", 30.31, 18.86], [195.6, -1.1, 0.52, "F 3.12", 12.02, 32.71], [312.6, -2.09, 0.54, "F 2.74", 9.99, 27.43], [387.6, -2.93, 0.58, "F 3.18", 9.75, 24.45], [504.6, -4.23, 0.55, "F 3.55", 7.22, 23.19], [546.6, null, null, null, 6.48, 22.75]]}}, "the_hardest_collision": {"about": "The step with the greatest force on the projectile, before anything had left. Its potential energy counts from the slab at rest and the projectile far away, and is a single point in each method on r²SCAN's structures. ", "fs": 17.1, "depth_Å": -2.43, "nearest_atom": "F", "distance_Å": 1.28, "r²SCAN_force_eV_per_Å": 50.3, "the_projectile's_kinetic_energy_eV": 17.11, "potential_energy_eV": {"r²SCAN": 22.13, "r²SCAN+rVV10": 21.99, "PBEsol": 21.24, "RPBE": 22.4}, "the_methods'_spread": "1.16 eV, which is 2% of the impact's energy"}, "afterwards": {"about": "The slab was relaxed in r²SCAN to forces of 0.07 eV/Å, which can leave a few tenths of an eV of strain. The lasting energy is that of this slab, and of each atom or group that was taken out, relaxed and at rest, over the untouched slab's and the free projectile's. The other methods' are single points on r²SCAN's structures. One k-point couples the damage to its periodic images, so each method's value includes +1.10 eV, by which a shifted 2×2 mesh changes r²SCAN's on the same structures.", "lasting_energy_eV (negative is downhill)": {"r²SCAN": 16.95, "r²SCAN+rVV10": 16.73, "PBEsol": 14.34, "RPBE": 15.48}, "methods_on_its_sign": "they agree", "starting_places_with_no_like_atom_within_1_Å": "2 Si and 2 F", "the_furthest_moves_of_over_1_Å": ["F from -0.11 -0.02 1.52 to 10.34 -3.72 -8.01", "Si from -1.33 -4.23 -3.85 to -3.59 -6.51 -6.05", "Si from -0.48 0.36 0.00 to -2.44 2.42 -2.34", "F from -2.58 2.45 1.51 to -1.62 1.49 0.95"]}, "starting_structure": {"about": "36 atoms at and beneath the first contact, relaxed in r²SCAN. All places are in Cartesian Å, with x and y from the aim, and z from the host's top. The line of flight crosses x = y = 0 at z = 1.50.", "cell": [[10.872, 10.872, 0.0], [-10.872, 10.872, 0.0], [0.0, 0.0, 27.2]], "r²SCAN_gap_on_these_k-points_eV": 1.16, "atoms": ["F -0.11 -0.02 1.52", "F 2.61 2.69 1.52", "F -2.83 -2.74 1.52", "F -2.58 2.45 1.51", "F 2.86 -2.99 1.51", "F 0.14 5.16 1.51", "F -5.30 -0.27 1.51", "F 5.57 -0.27 1.51", "F 0.14 -5.71 1.51", "Si -0.48 0.36 0.00", "Si -2.19 2.07 0.00", "Si 2.23 3.07 0.00", "Si -3.20 -2.36 0.00", "Si 3.24 -3.37 0.00", "Si 0.52 4.78 0.00", "Si -4.91 -0.65 0.00", "Si 5.96 -0.65 0.00", "Si 1.32 1.27 -1.19", "Si -1.39 -1.45 -1.19", "Si -4.11 -4.17 -1.19", "Si -1.28 3.87 -1.20", "Si -4.00 1.15 -1.20", "Si 4.15 -1.57 -1.20", "Si 1.44 -4.28 -1.20", "Si 4.04 3.98 -1.20", "Si 2.74 -0.15 -2.46", "Si 0.02 -2.87 -2.46", "Si 0.02 2.57 -2.67", "Si -2.69 -0.15 -2.67", "Si 1.38 -1.51 -3.85", "Si 4.10 1.21 -3.85", "Si -1.33 -4.23 -3.85", "Si -1.33 1.21 -4.00", "Si 1.38 3.92 -4.00", "Si -4.05 -1.51 -4.00", "Si 0.05 -0.18 -5.28"]}, "run_times": ["r²SCAN relaxation in VASP (192 atoms): 1,748 s on 32 vCPUs (AMD EPYC).", "single points of a free atom or molecule in VASP, in several spin states (r²SCAN) (1 atoms): 32 s on 16 vCPUs (AMD EPYC).", "a leg of a r²SCAN trajectory in VASP, 9 runs (193 atoms): 2,659 to 7,662 s each on 32 vCPUs (AMD EPYC, Intel Xeon).", "single points in VASP (r²SCAN, r²SCAN+rVV10, PBEsol, RPBE), 3 runs (192 to 193 atoms): 582 to 1,083 s each on 32 vCPUs (AMD EPYC, Intel Xeon).", "single points of a free atom or molecule in VASP, in several spin states (r²SCAN, r²SCAN+rVV10, PBEsol, RPBE) (1 atoms): 54 s on 16 vCPUs (AMD EPYC).", "r²SCAN relaxation in VASP, after an impact (192 atoms): 6,187 s on 32 vCPUs (AMD EPYC).", "single point in VASP (r²SCAN), 2 runs (192 atoms): 1,005 to 1,300 s each on 32 vCPUs (AMD EPYC).", "r²SCAN single point in VASP, with Bader's charges by critic2 (192 atoms): 302 s on 32 vCPUs (Intel Xeon)."]}